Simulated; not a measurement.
{"formula": "Au(AsF6)F", "space_group": "Imma", "property": "orbital make-up of the electronic states", "method": {"name": "r²SCAN, with Löwdin's projections of the states", "program": "our DFT code", "known_error": "In our tests on 61 crystals, our DFT code and VASP agreed within 0.05 eV on a centre and 1 point on a share nine times in ten, but another choice of orbitals often changes a share by 10 to 60% of itself, and typically moves a centre by 0.1 eV, or by 0.3 for an early metal's d and 0.7 for a metal's p."}, "notes": ["Our DFT code projects the states on free atoms' orbitals, made orthogonal by Löwdin's method, and our own script averages over energy, so counts and shares are approximate.", "A shell's centre is the mean energy of the middle 80% of its filled states, over all its element's atoms, and its marks are the means around their 10% and 90% points. Its count includes its share of the bonds, so a formally empty shell has one too.", "What a shell has below the lowest energy that is counted, as in the 2s bands of N, O and F, is left out, so its count can be short.", "Energies are from the valence-band top, and states are counted down to −12 eV, or −17 for As 4s. A shell may have gaps between its marks, so its centre is a mean and needn't be a level. Weight in a distant band can pull a mark far out, and the centre too.", "The shares of the highest filled and the lowest empty state are means over any states that are degenerate with them. Those within 0.3 eV can differ, since a flatter band nearby can outweigh that state.", "The rest of the states lies in shells that aren't named, such as most elements' outer s, or in no orbital, as between the atoms. Most metals' empty p shells aren't projected on, so their neighbours' counts and shares take in part of that weight.", "These states are calculated without spin–orbit coupling, which would split Au 5d.", "The remaining notes are on the crystal's structure and ground state.", "With spin–orbit coupling a gap in r²SCAN is usually too narrow, so it needn't be nearer the real one than the gap without.", "r²SCAN can choose the wrong magnetic order, or give one to a crystal that really has none."], "caution": "The crystal's structure or ground state is in some doubt; see the notes after the results.", "values": {"filled_shells": {"Au 5d": {"electrons_per_atom": 9.2, "centre_eV": -1.84, "lower_mark_eV": -4.9, "upper_mark_eV": -0.3}, "As 4s": {"electrons_per_atom": 0.6, "centre_eV": -10.17, "lower_mark_eV": -10.2, "upper_mark_eV": -10.1}, "As 4p": {"electrons_per_atom": 0.9, "centre_eV": -6.4, "lower_mark_eV": -6.7, "upper_mark_eV": -5.3}, "F 2p": {"electrons_per_atom": 5.5, "centre_eV": -3.66, "lower_mark_eV": -6.5, "upper_mark_eV": -1.9}}, "shares_within_0.3_eV_of_the_valence_band_top_percent": {"Au 5d": 60, "F 2p": 33, "the rest": 6}, "shares_within_0.3_eV_of_the_conduction_band_bottom_percent": {"Au 5d": 59, "F 2p": 26, "the rest": 14}, "shares_of_the_highest_filled_state_percent": {"Au 5d": 55, "F 2p": 38, "the rest": 7}, "shares_of_the_lowest_empty_state_percent": {"Au 5d": 61, "F 2p": 25, "As 4s": 1, "the rest": 13}}, "structure": {"cell": {"a": 7.406, "b": 11.094, "c": 6.972}, "sites": [["Au", "4c", 0.25, 0.25, 0.25], ["As", "4a", 0, 0, 0], ["F", "4e", 0, 0.25, 0.3691], ["F", "8h", 0, 0.0105, 0.2457], ["F", "16j", 0.1672, 0.1121, 0.9884]], "relaxed_in": "r²SCAN", "starting_structure": "a guess, made by putting other elements into another crystal's structure, and relaxing or resizing it with learned potentials"}, "ground_state": {"method": "r²SCAN", "program": "our DFT code", "energy_above_hull_meV_per_atom": 16, "magnetic_order": "antiferromagnetic"}, "notes_on_the_results": {"notes": ["The remaining notes are on the crystal's structure and ground state.", "Another structure of this formula, one built by analogy with a form of HgAsF₇, in space group P2_1/c, lies 13 meV per atom below the crystal.", "Without a U, the gap in r²SCAN of a compound with moments on an open d shell can be several times too narrow."]}, "run_times": {"this_property": ["Our DFT code, r²SCAN single point with density of states (18 atoms, 5×5×5 k-mesh, 10×10×10 k-mesh for the density of states, spin-polarised): 97 s on 16 vCPUs (AMD EPYC)."]}}